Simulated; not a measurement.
{"series": "Selective deposition: each precursor on a layer of SiMe₂(nOct)(NMe₂) [(dimethylamino)dimethyl(octyl)silane] on methylated amorphous SiO₂ (a model of SiOCH), with 2.8 Si–CH₃ and 1.4 OH per nm²", "what_changes": "the precursor", "about": "These values are gathered from the members' own records, and the series may have further members that aren't given here. A pair of members is compared in the methods that have both. The methods disagree on it if two put it in opposite orders, each by more than any stated margin, and it's otherwise too close to tell if one is within that margin. Signs are counted likewise. A percentage is null where the mean size is within the margin. Agreement between methods doesn't show that they're right.", "quantities": [{"quantity": "the whole precursor's adsorption energy on the full layer, in eV", "methods_and_checks": ["Plane-wave PAW DFT on slabs in the DFT code. Learned potentials proposed the structures, r²SCAN+rVV10 converged them, and any other method is a single point on those. Energies have no zero-point terms. Each member has the fastest of its searched reactions, by transition-state theory at 250 °C and 10 Pa, so the sort can change along the series. A product can fall back until its by-product leaves, or until a further step uses it up, which is assumed to take a second. An H atom that splits off an arriving molecule on a metal is assumed not to return. The layer is one packing in a small periodic cell, on an ideal slab, and a missing molecule repeats in every cell. A real layer has a range of gaps, and boundaries and dirt, and can spread aside to make room. A co-reactant can also change it, as by hydrolysing a silane's remaining ligands. So these numbers don't say whether a real film grows. No barrier in a layer has been checked against a measurement. Forty cases on layers were searched again, from another seed and with twice the effort. In r²SCAN+rVV10, 76 bound states moved by 0.06 eV on average (5% of the binding), and three were lower by 0.2 to 0.9 eV. 126 reactions' tops moved by 0.15 eV (13% of their mean distance from the gas's level): 12 were lower by 0.2 to 1.3 eV, and 14 higher by 0.2 to 1.0. So the fastest rate at 250 °C moved over a hundredfold on 17 of 75 faces. Both searches share their potentials and their rules for sites, and can miss the same path. These are calculated steps on ideal slabs, and no forecast of whether or where a film grows, even where the methods agree. A rule that we built on such steps called 22 of 50 published cases of selective deposition rightly (44%), where always saying “no selectivity” gets 25."], "members": [{"member": "Ru(EtCp)₂ [bis(ethylcyclopentadienyl)ruthenium]", "r²SCAN+rVV10": -0.69, "rev-vdW-DF2": -0.62, "optB88-vdW": -0.93, "HSE06-D3(BJ)": -0.74, "ωB97M-V": -0.81}, {"member": "Ru(tmm)(CO)₃ [tricarbonyl(trimethylenemethane)ruthenium]", "r²SCAN+rVV10": -0.53, "rev-vdW-DF2": -0.49, "optB88-vdW": -0.73, "HSE06-D3(BJ)": -0.58, "ωB97M-V": -0.59}, {"member": "RuO₄ [ruthenium tetroxide]", "r²SCAN+rVV10": -0.44, "rev-vdW-DF2": -0.34, "optB88-vdW": -0.51, "HSE06-D3(BJ)": -0.46}], "agreement": {"margin": 0.1, "all methods": {"on_each_member's_sign": {"agree": 3, "disagree": 0}, "on_each_pair's_order": {"agree": 2, "disagree": 0, "too_close_to_tell": 1}}, "rev-vdW-DF2 against r²SCAN+rVV10": {"on_each_member's_sign": {"agree": 3, "disagree": 0}, "on_each_pair's_order": {"agree": 2, "disagree": 0, "too_close_to_tell": 1}, "mean_difference": 0.07, "mean_absolute_difference_as_percent_of_the_mean_size": 12.7, "mean_absolute_difference_in_changes_between_members_as_percent_of_their_mean_size": 24.0}, "optB88-vdW against r²SCAN+rVV10": {"on_each_member's_sign": {"agree": 3, "disagree": 0}, "on_each_pair's_order": {"agree": 2, "disagree": 0, "too_close_to_tell": 1}, "mean_difference": -0.17, "mean_absolute_difference_as_percent_of_the_mean_size": 30.7, "mean_absolute_difference_in_changes_between_members_as_percent_of_their_mean_size": 68.0}, "HSE06-D3(BJ) against r²SCAN+rVV10": {"on_each_member's_sign": {"agree": 3, "disagree": 0}, "on_each_pair's_order": {"agree": 2, "disagree": 0, "too_close_to_tell": 1}, "mean_difference": -0.04, "mean_absolute_difference_as_percent_of_the_mean_size": 7.2, "mean_absolute_difference_in_changes_between_members_as_percent_of_their_mean_size": 12.0}, "ωB97M-V against r²SCAN+rVV10": {"on_each_member's_sign": {"agree": 2, "disagree": 0}, "on_each_pair's_order": {"agree": 1, "disagree": 0}, "mean_difference": -0.09, "mean_absolute_difference_as_percent_of_the_mean_size": 14.8, "mean_absolute_difference_in_changes_between_members_as_percent_of_their_mean_size": 37.5}}}, {"quantity": "the energy of the fastest reaction's top on the full layer, from the reactants, in eV", "methods_and_checks": ["Plane-wave PAW DFT on slabs in the DFT code. Learned potentials proposed the structures, r²SCAN+rVV10 converged them, and any other method is a single point on those. Energies have no zero-point terms. Each member has the fastest of its searched reactions, by transition-state theory at 250 °C and 10 Pa, so the sort can change along the series. A product can fall back until its by-product leaves, or until a further step uses it up, which is assumed to take a second. An H atom that splits off an arriving molecule on a metal is assumed not to return. The layer is one packing in a small periodic cell, on an ideal slab, and a missing molecule repeats in every cell. A real layer has a range of gaps, and boundaries and dirt, and can spread aside to make room. A co-reactant can also change it, as by hydrolysing a silane's remaining ligands. So these numbers don't say whether a real film grows. No barrier in a layer has been checked against a measurement. Forty cases on layers were searched again, from another seed and with twice the effort. In r²SCAN+rVV10, 76 bound states moved by 0.06 eV on average (5% of the binding), and three were lower by 0.2 to 0.9 eV. 126 reactions' tops moved by 0.15 eV (13% of their mean distance from the gas's level): 12 were lower by 0.2 to 1.3 eV, and 14 higher by 0.2 to 1.0. So the fastest rate at 250 °C moved over a hundredfold on 17 of 75 faces. Both searches share their potentials and their rules for sites, and can miss the same path. These are calculated steps on ideal slabs, and no forecast of whether or where a film grows, even where the methods agree. A rule that we built on such steps called 22 of 50 published cases of selective deposition rightly (44%), where always saying “no selectivity” gets 25."], "members": [{"member": "Ru(EtCp)₂ [bis(ethylcyclopentadienyl)ruthenium]", "note": "O–H* + Ru(EtCp)₂ → O–Ru(EtCp)* + EtCpH.", "r²SCAN+rVV10": 1.7, "rev-vdW-DF2": 1.7, "optB88-vdW": 1.21, "HSE06-D3(BJ)": 1.8, "ωB97M-V": 1.89}, {"member": "Ru(tmm)(CO)₃ [tricarbonyl(trimethylenemethane)ruthenium]", "note": "Ru(tmm)(CO)₃ → Ru(tmm)(CO)₂* + CO.", "r²SCAN+rVV10": 1.43, "rev-vdW-DF2": 1.54, "optB88-vdW": 1.23, "HSE06-D3(BJ)": 1.42, "ωB97M-V": 1.14}, {"member": "RuO₄ [ruthenium tetroxide]", "note": "[C₁₀H₂₂Si]H* + RuO₄ → [C₁₀H₂₂Si]ORuO₂(OH)*, where the inhibitor's group is in square brackets.", "r²SCAN+rVV10": 0.54, "rev-vdW-DF2": 0.61, "optB88-vdW": 0.43, "HSE06-D3(BJ)": 0.45}], "agreement": {"margin": 0.1, "all methods": {"on_each_member's_sign": {"agree": 3, "disagree": 0}, "on_each_pair's_order": {"agree": 2, "disagree": 0, "too_close_to_tell": 1}}, "rev-vdW-DF2 against r²SCAN+rVV10": {"on_each_member's_sign": {"agree": 3, "disagree": 0}, "on_each_pair's_order": {"agree": 3, "disagree": 0}, "mean_difference": 0.06, "mean_absolute_difference_as_percent_of_the_mean_size": 4.9, "mean_absolute_difference_in_changes_between_members_as_percent_of_their_mean_size": 9.5}, "optB88-vdW against r²SCAN+rVV10": {"on_each_member's_sign": {"agree": 3, "disagree": 0}, "on_each_pair's_order": {"agree": 2, "disagree": 0, "too_close_to_tell": 1}, "mean_difference": -0.267, "mean_absolute_difference_as_percent_of_the_mean_size": 21.8, "mean_absolute_difference_in_changes_between_members_as_percent_of_their_mean_size": 32.8}, "HSE06-D3(BJ) against r²SCAN+rVV10": {"on_each_member's_sign": {"agree": 3, "disagree": 0}, "on_each_pair's_order": {"agree": 3, "disagree": 0}, "mean_difference": 0.0, "mean_absolute_difference_as_percent_of_the_mean_size": 5.4, "mean_absolute_difference_in_changes_between_members_as_percent_of_their_mean_size": 16.4}, "ωB97M-V against r²SCAN+rVV10": {"on_each_member's_sign": {"agree": 2, "disagree": 0}, "on_each_pair's_order": {"agree": 1, "disagree": 0}, "mean_difference": -0.05, "mean_absolute_difference_as_percent_of_the_mean_size": 15.3, "mean_absolute_difference_in_changes_between_members_as_percent_of_their_mean_size": 177.8}}}]}